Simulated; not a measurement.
{"series": "Ordered monolayers: R–C≡CH → RCC* + ½ H₂; bare Au(111); 5.49 molecules per nm²", "what_changes": "the tail", "about": "These values are gathered from the members' own records, and the series may have further members that aren't given here. A pair of members is compared in the methods that have both. The methods disagree on it if two put it in opposite orders, each by more than any stated margin, and it's otherwise too close to tell if one is within that margin. Signs are counted likewise. A percentage is null where the mean size is within the margin. Agreement between methods doesn't show that they're right.", "quantities": [{"quantity": "the energy of the equation, per molecule, in eV", "methods_and_checks": ["Plane-wave PAW DFT in VASP 6.6.1, at 0 K with no vibrations. rev-vdW-DF2 relaxed the structures, and r²SCAN+rVV10, optB88-vdW and BEEF-vdW are single points on those. These calculations missed our marks against measured monolayers, as their changes of work function are off by 69 to 87%, mostly too negative, and their energies are unchecked. A second, harder search of 55 random layers found a packing over 0.1 eV lower for 3 of them, by up to 0.3 eV (16%). It moved their changes of work function, which depend strongly on the packing, by about 0.14 eV (12%) on average, and by up to 1.6 eV."], "members": [{"member": "R = butyl", "note": "This layer is overcrowded: in rev-vdW-DF2 that of 3.92 per nm², at -0.13 eV a molecule, is lower even per area.", "rev-vdW-DF2": -0.03, "r²SCAN+rVV10": -0.09, "optB88-vdW": -0.09, "BEEF-vdW": 0.48}, {"member": "R = octyl", "rev-vdW-DF2": -0.41, "r²SCAN+rVV10": -0.49, "optB88-vdW": -0.6, "BEEF-vdW": 0.2}, {"member": "R = dodecyl", "rev-vdW-DF2": -0.76, "r²SCAN+rVV10": -0.85, "optB88-vdW": -1.1, "BEEF-vdW": -0.07}, {"member": "R = octadecyl", "rev-vdW-DF2": -1.27, "r²SCAN+rVV10": -1.35, "optB88-vdW": -1.83, "BEEF-vdW": -0.45}], "agreement": {"margin": 0.1, "all methods": {"on_each_member's_sign": {"agree": 1, "disagree": 1, "too_close_to_tell": 2}, "on_each_pair's_order": {"agree": 6, "disagree": 0}}, "r²SCAN+rVV10 against rev-vdW-DF2": {"on_each_member's_sign": {"agree": 3, "disagree": 0, "too_close_to_tell": 1}, "on_each_pair's_order": {"agree": 6, "disagree": 0}, "mean_difference": -0.0775, "mean_absolute_difference_as_percent_of_the_mean_size": 12.6, "mean_absolute_difference_in_changes_between_members_as_percent_of_their_mean_size": 2.2}, "optB88-vdW against rev-vdW-DF2": {"on_each_member's_sign": {"agree": 3, "disagree": 0, "too_close_to_tell": 1}, "on_each_pair's_order": {"agree": 6, "disagree": 0}, "mean_difference": -0.288, "mean_absolute_difference_as_percent_of_the_mean_size": 46.6, "mean_absolute_difference_in_changes_between_members_as_percent_of_their_mean_size": 40.5}, "BEEF-vdW against rev-vdW-DF2": {"on_each_member's_sign": {"agree": 1, "disagree": 1, "too_close_to_tell": 2}, "on_each_pair's_order": {"agree": 6, "disagree": 0}, "mean_difference": 0.657, "mean_absolute_difference_as_percent_of_the_mean_size": 106.5, "mean_absolute_difference_in_changes_between_members_as_percent_of_their_mean_size": 24.8}}}, {"quantity": "the change of work function, in eV", "methods_and_checks": ["Plane-wave PAW DFT in VASP 6.6.1, at 0 K with no vibrations. rev-vdW-DF2 relaxed the structures, and r²SCAN+rVV10, optB88-vdW and BEEF-vdW are single points on those. These calculations missed our marks against measured monolayers, as their changes of work function are off by 69 to 87%, mostly too negative, and their energies are unchecked. A second, harder search of 55 random layers found a packing over 0.1 eV lower for 3 of them, by up to 0.3 eV (16%). It moved their changes of work function, which depend strongly on the packing, by about 0.14 eV (12%) on average, and by up to 1.6 eV."], "members": [{"member": "R = butyl", "note": "This layer is overcrowded: in rev-vdW-DF2 that of 3.92 per nm², at -0.13 eV a molecule, is lower even per area.", "rev-vdW-DF2": -2.26, "r²SCAN+rVV10": -2.24, "optB88-vdW": -2.23, "BEEF-vdW": -2.07}, {"member": "R = octyl", "rev-vdW-DF2": -2.27, "r²SCAN+rVV10": -2.24, "optB88-vdW": -2.22, "BEEF-vdW": -2.06}, {"member": "R = dodecyl", "rev-vdW-DF2": -2.26, "r²SCAN+rVV10": -2.23, "optB88-vdW": -2.21, "BEEF-vdW": -2.05}, {"member": "R = octadecyl", "rev-vdW-DF2": -2.22, "r²SCAN+rVV10": -2.18, "optB88-vdW": -2.17, "BEEF-vdW": -2.01}], "agreement": {"margin": 0.3, "all methods": {"on_each_member's_sign": {"agree": 4, "disagree": 0}, "on_each_pair's_order": {"agree": 0, "disagree": 0, "too_close_to_tell": 6}}, "r²SCAN+rVV10 against rev-vdW-DF2": {"on_each_member's_sign": {"agree": 4, "disagree": 0}, "on_each_pair's_order": {"agree": 0, "disagree": 0, "too_close_to_tell": 6}, "mean_difference": 0.03, "mean_absolute_difference_as_percent_of_the_mean_size": 1.3, "mean_absolute_difference_in_changes_between_members_as_percent_of_their_mean_size": null}, "optB88-vdW against rev-vdW-DF2": {"on_each_member's_sign": {"agree": 4, "disagree": 0}, "on_each_pair's_order": {"agree": 0, "disagree": 0, "too_close_to_tell": 6}, "mean_difference": 0.045, "mean_absolute_difference_as_percent_of_the_mean_size": 2.0, "mean_absolute_difference_in_changes_between_members_as_percent_of_their_mean_size": null}, "BEEF-vdW against rev-vdW-DF2": {"on_each_member's_sign": {"agree": 4, "disagree": 0}, "on_each_pair's_order": {"agree": 0, "disagree": 0, "too_close_to_tell": 6}, "mean_difference": 0.205, "mean_absolute_difference_as_percent_of_the_mean_size": 9.1, "mean_absolute_difference_in_changes_between_members_as_percent_of_their_mean_size": null}}}]}